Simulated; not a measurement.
{"formula": "Na8TiP4", "space_group": "Fd-3m", "property": "band gap", "method": {"name": "HSE06, without phonons or spin–orbit coupling, but for the values that name the coupling", "program": "dft", "known_error": "In our tests on 150 semiconductors to which it gave 1 to 4 eV, HSE06 missed the measured gap by 0.3 eV on average, and was up to about 1 eV too narrow in ionic ones."}, "values": {"band_gap_eV": 2.08, "gap_type": "indirect", "valence_top_at": "Γ", "conduction_bottom_at": "L", "least_direct_gap_eV": 2.15, "least_direct_gap_at": "Γ", "band_gap_with_spin_orbit_eV": 2.07}, "structure": {"origin_choice": 2, "cell": {"a": 13.389}, "sites": [["Na", "16c", 0, 0, 0], ["Na", "48f", 0.4044, 0.125, 0.125], ["Ti", "8a", 0.125, 0.125, 0.125], ["P", "32e", 0.229, 0.229, 0.229]], "relaxed_in": "r²SCAN", "starting_structure": "a guess, made by putting other elements into another crystal's structure, and relaxing or resizing it with learned potentials"}, "ground_state": {"method": "r²SCAN", "program": "dft", "energy_above_hull_meV_per_atom": 0, "band_gap_eV": 1.73, "magnetic_order": "none"}, "notes_on_the_results": {"notes": ["The gap with spin–orbit coupling is HSE06's, less the 0.01 eV that the coupling takes from the gap in r²SCAN on this structure."]}, "run_times": {"this_property": ["HSE06 single point with band energies (26 atoms, 16 k-points, bands at 5 k-points): 87 s on 16 vCPUs (Intel Xeon).", "r²SCAN+SOC single point with band energies (26 atoms, 16 k-points, with a search for the band edges over many further k-points): 17 s on 16 vCPUs (Intel Xeon).", "Together these used 28 vCPU-minutes.", "Of these, the runs added for a study of the band edges with spin–orbit coupling (methods run: r²SCAN+SOC) used 4.5 vCPU-minutes.", "A calculation may also rest on runs that weren't added for it."]}}